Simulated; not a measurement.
{"property": "nucleation of a metal on a surface: a small cluster, flat against heaped", "metal": "Ti", "atoms": 2, "substrate": "graphene", "series": ["Ti clusters on graphene, by the number of atoms", "Clusters of 2 atoms on graphene, by the metal", "Clusters of 2 Ti atoms, by the substrate"], "slab": "It's one free-standing layer. Its cell has 50 atoms.", "method": "Plane-wave PAW DFT in our DFT code, with a dipole correction, a 4×4 k-mesh and 0.05 eV of Gaussian smearing, from which the energies are extrapolated to none. r²SCAN+rVV10 (cutoff 450 eV) chose the structures. PBEsol (420 eV) and rev-vdW-DF2 (420 eV) relaxed those again wherever they give a value, with no wider search. Each of these has its own lattice constant. In our DFT code each final energy had a search for lower electronic states with collinear spins, which doesn't try every magnetic order. There is no spin–orbit, zero-point or thermal term, and no vibrations were calculated. The free atom is in each method's lowest state, which needn't be the real atom's.", "search": "The learned potentials PET-MAD-S v1.6.0 and PET-OMat-S v1.0.0 (with D3) and a third one relaxed 350 random, grown and altered starts, and any that split or came within 4.3 Å of its periodic image was dropped. r²SCAN+rVV10 at 450 eV on a 2×2 k-mesh shifted off Γ began to relax 14 of their low structures, and went on with 7, of which 2 had the full settings. A potential also chose some of the relaxations' steps, but every structure here ends on DFT's own forces (at most 0.06 eV/Å, or 0.08 in the other relaxed methods).", "definitions": "A cluster is heaped if an atom sits on top of others, or stands over 1.2 Å above one and clearly further from the slab, so an upright one counts. Any other is called flat, and can be tilted, puckered or even three-dimensional. Either may be a saddle. One under which a bond of the slab has parted counts apart, as reacted. Reactions, alloying and defects weren't searched for. But for their difference, the energies are of the lower of flat and heaped, and a positive binding is a gain.", "known_errors": "This method missed our own marks against measurements. In r²SCAN+rVV10, dimers' binding on metals had a median error of 47% (0.09 eV; always guessing the measured median gives 34%), too strong in 6 of 14, with the right sign in 10 of 11 changes over 0.1 eV. Lone atoms' binding, nearly all on metals, had a median error of 26% (0.53 eV; always guessing the measured median gives 15%), too strong in 21 of 26, with the right sign in 48 of 62 changes over 0.1 eV. Whether the flat cluster of six is the lower gave the observed wetting in 50 of 59 pairs, and wrongly said 'wets' in 9 and 'does not wet' in 0, while guessing that metals alone are wetted gets 50. No nitride, silica or passivated face was among these. A search of twice the effort from another seed, on 25 random pairs of this sort, ended over 0.1 eV lower for 8 of 129 structures and as much higher for 1 (by at most 1.2 eV, or 11% of that one's binding against free atoms). It found 6 forms that the first hadn't, and missed 3. With a denser mesh (and a metal one layer thicker) or a wider sheet, the binding per atom of 12 clusters of four against free atoms moved by at most 0.09 eV (2%). Heaped less flat moved by at most 0.11 eV (10% of its mean size), but for one case whose new search missed the lowest heap, by 2.0 eV.", "energies_eV": {"heaped less flat, for the whole cluster (positive if flat is lower)": {"r²SCAN+rVV10": 1.18, "PBEsol": 1.77, "rev-vdW-DF2": 1.32}, "binding per atom, against lone adatoms": {"r²SCAN+rVV10": 0.75}, "binding of the last atom, against a lone adatom": {"r²SCAN+rVV10": 1.5}, "energy per atom over the bulk metal": {"r²SCAN+rVV10": 2.65, "PBEsol": 2.68, "rev-vdW-DF2": 2.65}, "binding per atom, against free atoms": {"r²SCAN+rVV10": 2.22, "PBEsol": 3.14, "rev-vdW-DF2": 2.73}}, "agreement_on_the_sign": {"heaped less flat, for the whole cluster (positive if flat is lower)": "all 3 methods agree", "binding per atom, against lone adatoms": "all 3 methods agree"}, "structures_in_r²SCAN+rVV10": {"surface_cell_ang": [[12.27, 0.0], [6.14, 10.63]], "flat": {"shape": "a line", "raised_atoms": 0, "distances_between_neighbours_ang": [2.49], "each_atom's_nearest_in_the_slab_ang": ["C 2.30, C 2.30, C 2.31, C 2.31, C 2.33, C 2.33", "C 2.30, C 2.30, C 2.31, C 2.31, C 2.35, C 2.35"], "heights_over_the_clean_slab's_highest_atom_but_H_ang": [1.81, 1.82], "largest_move_of_a_slab_atom_but_H_ang": 0.05, "bader_charge_e": 1.59, "atoms'_Hirshfeld_moments_muB": [0.8, -1.8], "moment_of_the_cell_muB": -1.0, "work_function_eV": 3.02, "binding_within_the_cluster_lifted_off_and_frozen_eV": 1.45, "binding_of_that_frozen_cluster_to_the_slab_eV": 2.99, "distance_to_its_periodic_image_ang": 9.8, "atoms_from_its_middle_ang": ["Ti 1.25 0.00 -0.01", "Ti -1.25 0.00 0.01"], "nearest_slab_atoms_ang": ["C -0.01 0.72 -1.79", "C -0.01 -0.72 -1.80", "C 1.23 -1.43 -1.82", "C 1.23 1.44 -1.81", "C -1.26 1.44 -1.81", "C -1.26 -1.43 -1.81", "C 2.45 -0.71 -1.87", "C 2.45 0.72 -1.86", "C -2.48 -0.71 -1.86", "C -2.48 0.72 -1.86", "C 1.22 -2.85 -1.79", "C 1.22 2.85 -1.79", "C -1.25 -2.85 -1.79", "C 3.68 -1.42 -1.84", "C -1.25 2.85 -1.79", "C 3.68 1.43 -1.84", "C -3.71 -1.42 -1.84", "C -3.71 1.43 -1.84"]}, "heaped": {"shape": "a line", "raised_atoms": 1, "distances_between_neighbours_ang": [2.42], "each_atom's_nearest_in_the_slab_ang": ["C 4.61", "C 2.42, C 2.42, C 2.43, C 2.43, C 2.43, C 2.43"], "heights_over_the_clean_slab's_highest_atom_but_H_ang": [4.35, 1.93], "largest_move_of_a_slab_atom_but_H_ang": 0.03, "bader_charge_e": 0.72, "atoms'_Hirshfeld_moments_muB": [2.3, 2.5], "moment_of_the_cell_muB": 5.2, "work_function_eV": 3.54, "binding_within_the_cluster_lifted_off_and_frozen_eV": 1.45, "binding_of_that_frozen_cluster_to_the_slab_eV": 1.81, "distance_to_its_periodic_image_ang": 12.3, "atoms_from_its_middle_ang": ["Ti 0.00 0.00 1.21", "Ti 0.00 0.00 -1.21"], "nearest_slab_atoms_ang": ["C 0.00 -1.43 -3.17", "C 0.00 1.43 -3.17", "C -1.23 -0.71 -3.17", "C 1.24 -0.71 -3.17", "C -1.23 0.72 -3.17", "C 1.24 0.72 -3.17"]}}, "lone_adatom": {"binding_against_the_free_atom_eV": {"r²SCAN+rVV10": 1.47}, "in_r²SCAN+rVV10": {"each_atom's_nearest_in_the_slab_ang": ["C 2.36, C 2.36, C 2.36, C 2.36, C 2.36, C 2.36"], "heights_over_the_clean_slab's_highest_atom_but_H_ang": [1.86], "largest_move_of_a_slab_atom_but_H_ang": 0.02, "bader_charge_e": 0.83, "atoms'_Hirshfeld_moments_muB": [2.6], "moment_of_the_cell_muB": 3.2, "work_function_eV": 3.53}}, "free_atom's_unpaired_electrons": {"r²SCAN+rVV10": 4.0, "PBEsol": 4.0, "rev-vdW-DF2": 3.5, "r²SCAN+rVV10 in VASP": 4.0}, "bulk_metal_cohesive_energy_eV": {"r²SCAN+rVV10": 4.87, "PBEsol": 5.82, "rev-vdW-DF2": 5.38}, "clean_slab_in_r²SCAN+rVV10": {"work_function_eV": 4.27}, "run_times": ["relaxations with a learned potential, and not DFT, 5 runs (51 to 52 atoms): 1 to 10 s each on one shared H100.", "search for a cluster's structures on the learned potential PET-MAD-S v1.6.0, 2 runs (51 to 52 atoms): 94 to 208 s each on 8 vCPUs (AMD EPYC, Intel Xeon).", "search for a cluster's structures on the learned potential PET-OMat-S v1.0.0, 2 runs (51 to 52 atoms): 50 to 158 s each on 8 vCPUs (Intel Xeon).", "r²SCAN+rVV10 points of a first look at a cluster, in our DFT code, 5 runs (51 to 52 atoms): 89 to 132 s each on 8 vCPUs (AMD EPYC).", "r²SCAN+rVV10 points of a first look at a cluster (first steps chosen on PET-MAD-S v1.6.0, corrected to them), in our DFT code, 9 runs (51 to 52 atoms): 128 to 321 s each on 8 vCPUs (AMD EPYC).", "r²SCAN+rVV10 points of a first look at a cluster (first steps chosen on PET-OMat-S v1.0.0, corrected to them), in our DFT code, 5 runs (51 to 52 atoms): 83 to 156 s each on 8 vCPUs (AMD EPYC).", "r²SCAN+rVV10 points that relax a cluster (first steps chosen on PET-OMat-S v1.0.0, corrected to them), in our DFT code, 3 runs (52 atoms): 49 to 668 s each on 8 vCPUs (AMD EPYC).", "r²SCAN+rVV10 points that relax a cluster, in our DFT code, 2 runs (52 atoms): 70 to 241 s each on 8 vCPUs (AMD EPYC).", "r²SCAN+rVV10 points that relax a cluster (first steps chosen on PET-MAD-S v1.6.0, corrected to them), in our DFT code, 4 runs (51 to 52 atoms): 183 to 572 s each on 8 vCPUs (AMD EPYC, Intel Xeon).", "r²SCAN+rVV10 points that relax a cluster, with the search for lower states (first steps chosen on PET-OMat-S v1.0.0, corrected to them), in our DFT code (52 atoms): 662 s on 16 vCPUs (AMD EPYC).", "r²SCAN+rVV10 points that relax a cluster, with the search for lower states, in our DFT code (52 atoms): 1,139 s on 16 vCPUs (AMD EPYC).", "PBEsol points that relax a cluster, with the search for lower states (first steps chosen on PET-OMat-S v1.0.0, corrected to them), in our DFT code (52 atoms): 210 s on 16 vCPUs (AMD EPYC).", "rev-vdW-DF2 points that relax a cluster, with the search for lower states (first steps chosen on PET-OMat-S v1.0.0, corrected to them), in our DFT code (52 atoms): 306 s on 16 vCPUs (AMD EPYC).", "r²SCAN+rVV10 single points of a cluster lifted off its slab, with the search for lower states, in our DFT code, 2 runs (2 atoms): 153 to 189 s each on 8 vCPUs (AMD EPYC).", "PBEsol points that relax a cluster, with the search for lower states, in our DFT code (52 atoms): 412 s on 16 vCPUs (Intel Xeon).", "rev-vdW-DF2 points that relax a cluster, with the search for lower states, in our DFT code (52 atoms): 504 s on 16 vCPUs (AMD EPYC).", "r²SCAN+rVV10 scan of a sheet's lattice constant in our DFT code (2 atoms): 6 s on 8 vCPUs (AMD EPYC).", "r²SCAN+rVV10 relaxation of a clean slab in our DFT code (50 atoms): 83 s on 16 vCPUs (AMD EPYC).", "test of whether clusters break a slab's bonds, on the learned potential PET-MAD-S v1.6.0 (54 atoms): 74 s on 4 vCPUs (AMD EPYC).", "test of whether clusters break a slab's bonds, on the learned potential PET-OMat-S v1.0.0 (54 atoms): 47 s on 4 vCPUs (AMD EPYC).", "r²SCAN+rVV10 points that relax a cluster, with the search for lower states (first steps chosen on PET-MAD-S v1.6.0, corrected to them), in our DFT code (51 atoms): 230 s on 16 vCPUs (AMD EPYC).", "PBEsol scan of a sheet's lattice constant in our DFT code (2 atoms): 5 s on 8 vCPUs (AMD EPYC).", "PBEsol relaxation of a clean slab in our DFT code, 2 runs (50 atoms): 5 to 56 s each on 16 vCPUs (AMD EPYC).", "PBEsol points that relax a cluster, with the search for lower states (first steps chosen on PET-MAD-S v1.6.0, corrected to them), in our DFT code (51 atoms): 218 s on 16 vCPUs (AMD EPYC).", "rev-vdW-DF2 scan of a sheet's lattice constant in our DFT code (2 atoms): 8 s on 8 vCPUs (AMD EPYC).", "rev-vdW-DF2 relaxation of a clean slab in our DFT code, 2 runs (50 atoms): 7 to 63 s each on 16 vCPUs (AMD EPYC).", "rev-vdW-DF2 points that relax a cluster, with the search for lower states (first steps chosen on PET-MAD-S v1.6.0, corrected to them), in our DFT code (51 atoms): 210 s on 16 vCPUs (AMD EPYC).", "r²SCAN+rVV10 single point of a clean slab, with the search for lower states, in our DFT code (50 atoms): 63 s on 16 vCPUs (AMD EPYC).", "r²SCAN+rVV10 states of a free atom in our DFT code (1 atoms): 146 s on 8 vCPUs (AMD EPYC).", "r²SCAN+rVV10 relaxation of a bulk metal in our DFT code (2 atoms): 12 s on 8 vCPUs (AMD EPYC).", "PBEsol single point of a clean slab, with the search for lower states, in our DFT code (50 atoms): 43 s on 16 vCPUs (AMD EPYC).", "PBEsol states of a free atom in our DFT code (1 atoms): 24 s on 8 vCPUs (AMD EPYC).", "PBEsol relaxation of a bulk metal in our DFT code (2 atoms): 9 s on 8 vCPUs (AMD EPYC).", "rev-vdW-DF2 single point of a clean slab, with the search for lower states, in our DFT code (50 atoms): 51 s on 16 vCPUs (AMD EPYC).", "rev-vdW-DF2 states of a free atom in our DFT code (1 atoms): 72 s on 8 vCPUs (AMD EPYC).", "rev-vdW-DF2 relaxation of a bulk metal in our DFT code (2 atoms): 9 s on 8 vCPUs (AMD EPYC)."]}